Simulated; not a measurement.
{"material": "amorphous Ta₄₁Si₃₆Y₁₃Ti₁₀ oxynitride with 31% N", "family": "silicate, aluminate and oxynitride glasses", "design": {"Al": 0, "Mg": 0, "Sr": 0, "La": 0, "Y": 13, "Sc": 0, "Ta": 41, "Ti": 10, "nitrogen": 31}, "nominal_atomic_percent": {"Ta": 14.37, "Si": 12.62, "Y": 4.56, "Ti": 3.5, "O": 44.81, "N": 20.13}, "method": "One small cell of this glass, which a learned potential quenched from the melt. r²SCAN in the DFT code relaxed the atoms without spin, in a cell whose volume the potential had set, and HSE06 was run on the result. A gap lies between a cell's highest filled and lowest empty levels at Γ, so tail and defect states count. The formation energy is from the elements' crystals and O₂ and N₂ molecules, with no correction. The quench is many orders of magnitude faster than any real melt's, and the glass has no hydrogen or pores, so a deposited film may be denser or lighter. This composition may crystallise, unmix or lose nitrogen when it is really melted.", "check_against_measurements": "None of these values has been checked against measurements.", "atoms_in_the_cell": {"N": 16, "O": 36, "Si": 10, "Ta": 12, "Ti": 2, "Y": 4}, "shows_crystalline_order": false, "formation_energy_ev_per_atom": -2.431, "r2scan_gap_ev": 2.166, "hse06_gap_ev": 3.128, "relaxation": {"converged": true, "steps": 9, "energy_change_ev": -0.319, "largest_force_left_ev_per_angstrom": 0.051}, "structure_from_the_learned_potential": {"cubic_cell_side_angstrom": 10.344, "positions_angstrom": {"N": [[9.218, 5.143, 2.187], [0.383, 8.746, 4.05], [6.355, 9.447, 4.742], [0.408, 5.984, 4.41], [9.846, 7.486, 1.133], [1.691, 6.053, 9.716], [6.608, 10.294, 9.559], [4.699, 10.173, 1.001], [1.968, 3.241, 6.969], [1.349, 4.978, 1.603], [5.398, 3.569, 3.943], [7.881, 9.219, 1.724], [8.256, 7.335, 4.068], [5.567, 6.791, 5.229], [7.032, 5.705, 1.135], [9.949, 4.143, 6.616]], "O": [[4.677, 2.624, 8.198], [1.064, 1.338, 8.433], [0.294, 0.983, 3.21], [3.627, 7.728, 8.599], [9.143, 1.888, 5.241], [3.734, 2.168, 1.977], [6.06, 1.297, 2.849], [6.854, 3.326, 6.683], [6.16, 7.608, 2.706], [1.903, 6.399, 7.083], [2.741, 4.756, 4.77], [1.219, 8.538, 8.693], [1.079, 0.911, 5.846], [9.812, 7.614, 6.343], [4.953, 1.213, 5.904], [3.311, 0.347, 8.884], [4.051, 5.247, 0.386], [6.068, 3.366, 1.33], [7.987, 1.701, 0.586], [8.72, 9.18, 8.154], [5.404, 7.753, 10.277], [2.013, 0.112, 0.906], [4.585, 4.776, 6.614], [5.433, 9.084, 7.519], [2.461, 3.42, 9.921], [6.123, 4.841, 8.614], [3.035, 9.17, 5.571], [8.433, 2.674, 2.962], [2.979, 0.055, 3.248], [4.205, 5.978, 2.851], [0.485, 3.491, 3.83], [9.024, 4.243, 10.077], [7.558, 6.825, 7.4], [10.016, 0.007, 10.117], [9.532, 6.565, 8.82], [8.882, 1.798, 7.972]], "Si": [[5.198, 2.688, 2.52], [2.109, 7.169, 8.514], [3.374, 0.561, 1.758], [5.541, 3.793, 7.501], [9.866, 7.421, 4.722], [8.93, 7.648, 7.704], [6.59, 7.822, 4.334], [0.382, 4.958, 3.032], [9.794, 2.241, 3.767], [2.476, 4.889, 0.344]], "Ta": [[6.754, 0.292, 1.231], [2.808, 2.37, 8.428], [1.63, 10.035, 4.553], [5.273, 6.426, 1.289], [1.281, 4.986, 6.0], [4.555, 5.177, 4.558], [10.246, 5.868, 0.284], [4.858, 9.473, 9.477], [8.14, 7.132, 2.087], [0.058, 2.265, 6.853], [4.868, 9.746, 5.847], [7.981, 3.794, 1.32]], "Ti": [[8.45, 0.396, 9.11], [1.411, 10.174, 9.461]], "Y": [[6.822, 1.918, 4.938], [10.115, 9.657, 1.85], [8.285, 4.696, 8.004], [5.405, 6.734, 7.552]]}}, "structure_relaxed_by_dft": {"cubic_cell_side_angstrom": 10.344, "positions_angstrom": {"N": [[9.208, 5.19, 2.184], [0.399, 8.735, 4.021], [6.382, 9.475, 4.76], [0.404, 5.976, 4.419], [9.831, 7.53, 1.157], [1.664, 6.097, 9.747], [6.587, 10.304, 9.567], [4.66, 10.175, 0.965], [2.023, 3.223, 6.927], [1.33, 4.999, 1.603], [5.439, 3.562, 3.966], [7.893, 9.296, 1.723], [8.258, 7.343, 4.069], [5.526, 6.828, 5.221], [7.03, 5.686, 1.172], [10.011, 4.107, 6.689]], "O": [[4.695, 2.623, 8.262], [1.05, 1.418, 8.484], [0.28, 0.993, 3.228], [3.641, 7.685, 8.629], [9.145, 1.932, 5.237], [3.728, 2.18, 1.972], [6.038, 1.288, 2.844], [6.851, 3.267, 6.705], [6.165, 7.651, 2.678], [1.892, 6.397, 7.11], [2.746, 4.754, 4.787], [1.246, 8.581, 8.651], [1.043, 0.852, 5.874], [9.842, 7.612, 6.346], [4.937, 1.157, 5.937], [3.298, 0.32, 8.846], [4.04, 5.31, 0.404], [6.056, 3.342, 1.325], [7.99, 1.706, 0.602], [8.654, 9.133, 8.122], [5.484, 7.756, 10.272], [1.98, 0.177, 0.861], [4.623, 4.76, 6.625], [5.424, 9.051, 7.523], [2.456, 3.479, 9.884], [6.16, 4.815, 8.62], [3.015, 9.144, 5.533], [8.46, 2.708, 2.932], [2.945, 0.029, 3.192], [4.263, 5.964, 2.871], [0.476, 3.508, 3.808], [9.008, 4.218, 10.091], [7.589, 6.758, 7.343], [10.001, 10.331, 10.06], [9.527, 6.555, 8.821], [8.885, 1.727, 7.981]], "Si": [[5.19, 2.692, 2.539], [2.112, 7.193, 8.542], [3.35, 0.582, 1.73], [5.551, 3.768, 7.529], [9.882, 7.433, 4.717], [8.925, 7.602, 7.687], [6.565, 7.842, 4.334], [0.376, 4.965, 3.022], [9.792, 2.259, 3.765], [2.471, 4.93, 0.343]], "Ta": [[6.735, 0.329, 1.23], [2.815, 2.399, 8.395], [1.642, 10.018, 4.545], [5.295, 6.428, 1.302], [1.296, 5.01, 6.008], [4.566, 5.173, 4.566], [10.22, 5.894, 0.307], [4.871, 9.448, 9.493], [8.143, 7.138, 2.116], [0.055, 2.217, 6.863], [4.863, 9.698, 5.852], [7.96, 3.788, 1.313]], "Ti": [[8.44, 0.322, 9.098], [1.437, 10.212, 9.418]], "Y": [[6.794, 1.863, 4.962], [10.105, 9.713, 1.83], [8.28, 4.668, 8.0], [5.421, 6.712, 7.542]]}}, "run_times": ["a learned potential's quench at 7 K/ps in LAMMPS, 4 melts to a run, 4 runs (399 to 400 atoms): 3,602 to 4,398 s each on 4 vCPUs (AMD EPYC).", "a learned potential's quench of 6 small cells in LAMMPS (80 atoms): 183 s on 4 vCPUs (AMD EPYC).", "r²SCAN relaxation, 6 runs (77 to 80 atoms): 41 to 115 s each on 16 vCPUs (AMD EPYC, Intel Xeon).", "r²SCAN single point, 6 runs (77 to 80 atoms): 7 to 14 s each on 16 vCPUs (AMD EPYC, Intel Xeon).", "HSE06 single point, 6 runs (77 to 80 atoms): 20 to 33 s each on 16 vCPUs (AMD EPYC, Intel Xeon)."]}